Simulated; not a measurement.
{"series": "Ordered monolayers: R = 1H,1H,2H,2H-perfluorodecyl; Si(111), with one H on each top Si atom; 2.23 molecules per nm²", "what_changes": "the head", "about": "These values are gathered from the members' own records, and the series may have further members that aren't given here. A pair of members is compared in the methods that have both. The methods disagree on it if two put it in opposite orders, each by more than any stated margin, and it's otherwise too close to tell if one is within that margin. Signs are counted likewise. A percentage is null where the mean size is within the margin. Agreement between methods doesn't show that they're right.", "quantities": [{"quantity": "the energy of the equation, per molecule, in eV", "methods_and_checks": ["Plane-wave PAW DFT in VASP 6.6.1, at 0 K with no vibrations. rev-vdW-DF2 relaxed the structures, and r²SCAN+rVV10, optB88-vdW and BEEF-vdW are single points on those. These calculations missed our marks against measured monolayers, as their changes of work function are off by 69 to 87%, mostly too negative, and their energies are unchecked. A second, harder search of 55 random layers found a packing over 0.1 eV lower for 3 of them, by up to 0.3 eV (16%). It moved their changes of work function, which depend strongly on the packing, by about 0.14 eV (12%) on average, and by up to 1.6 eV."], "members": [{"member": "Si–H* + R–CH=CH₂ → Si–CH₂CH₂R*", "rev-vdW-DF2": -2.07, "r²SCAN+rVV10": -2.22, "optB88-vdW": -2.48, "BEEF-vdW": -2.04}, {"member": "Si–H* + R–C≡CH → Si–CH=CHR*", "rev-vdW-DF2": -2.64, "r²SCAN+rVV10": -2.82, "optB88-vdW": -3.04, "BEEF-vdW": -2.62}], "agreement": {"margin": 0.1, "all methods": {"on_each_member's_sign": {"agree": 2, "disagree": 0}, "on_each_pair's_order": {"agree": 1, "disagree": 0}}, "r²SCAN+rVV10 against rev-vdW-DF2": {"on_each_member's_sign": {"agree": 2, "disagree": 0}, "on_each_pair's_order": {"agree": 1, "disagree": 0}, "mean_difference": -0.165, "mean_absolute_difference_as_percent_of_the_mean_size": 7.0, "mean_absolute_difference_in_changes_between_members_as_percent_of_their_mean_size": 5.3}, "optB88-vdW against rev-vdW-DF2": {"on_each_member's_sign": {"agree": 2, "disagree": 0}, "on_each_pair's_order": {"agree": 1, "disagree": 0}, "mean_difference": -0.405, "mean_absolute_difference_as_percent_of_the_mean_size": 17.2, "mean_absolute_difference_in_changes_between_members_as_percent_of_their_mean_size": 1.8}, "BEEF-vdW against rev-vdW-DF2": {"on_each_member's_sign": {"agree": 2, "disagree": 0}, "on_each_pair's_order": {"agree": 1, "disagree": 0}, "mean_difference": 0.025, "mean_absolute_difference_as_percent_of_the_mean_size": 1.1, "mean_absolute_difference_in_changes_between_members_as_percent_of_their_mean_size": 1.8}}}, {"quantity": "the change of work function, in eV", "methods_and_checks": ["Plane-wave PAW DFT in VASP 6.6.1, at 0 K with no vibrations. rev-vdW-DF2 relaxed the structures, and r²SCAN+rVV10, optB88-vdW and BEEF-vdW are single points on those. These calculations missed our marks against measured monolayers, as their changes of work function are off by 69 to 87%, mostly too negative, and their energies are unchecked. A second, harder search of 55 random layers found a packing over 0.1 eV lower for 3 of them, by up to 0.3 eV (16%). It moved their changes of work function, which depend strongly on the packing, by about 0.14 eV (12%) on average, and by up to 1.6 eV."], "members": [{"member": "Si–H* + R–CH=CH₂ → Si–CH₂CH₂R*", "rev-vdW-DF2": -0.11, "r²SCAN+rVV10": -0.1, "optB88-vdW": -0.12, "BEEF-vdW": -0.11}, {"member": "Si–H* + R–C≡CH → Si–CH=CHR*", "rev-vdW-DF2": -0.23, "r²SCAN+rVV10": -0.24, "optB88-vdW": -0.23, "BEEF-vdW": -0.22}], "agreement": {"margin": 0.3, "all methods": {"on_each_member's_sign": {"agree": 0, "disagree": 0, "too_close_to_tell": 2}, "on_each_pair's_order": {"agree": 0, "disagree": 0, "too_close_to_tell": 1}}, "r²SCAN+rVV10 against rev-vdW-DF2": {"on_each_member's_sign": {"agree": 0, "disagree": 0, "too_close_to_tell": 2}, "on_each_pair's_order": {"agree": 0, "disagree": 0, "too_close_to_tell": 1}, "mean_difference": 0.0, "mean_absolute_difference_as_percent_of_the_mean_size": null, "mean_absolute_difference_in_changes_between_members_as_percent_of_their_mean_size": null}, "optB88-vdW against rev-vdW-DF2": {"on_each_member's_sign": {"agree": 0, "disagree": 0, "too_close_to_tell": 2}, "on_each_pair's_order": {"agree": 0, "disagree": 0, "too_close_to_tell": 1}, "mean_difference": -0.005, "mean_absolute_difference_as_percent_of_the_mean_size": null, "mean_absolute_difference_in_changes_between_members_as_percent_of_their_mean_size": null}, "BEEF-vdW against rev-vdW-DF2": {"on_each_member's_sign": {"agree": 0, "disagree": 0, "too_close_to_tell": 2}, "on_each_pair's_order": {"agree": 0, "disagree": 0, "too_close_to_tell": 1}, "mean_difference": 0.005, "mean_absolute_difference_as_percent_of_the_mean_size": null, "mean_absolute_difference_in_changes_between_members_as_percent_of_their_mean_size": null}}}]}